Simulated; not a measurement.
{"formula": "YCm4N5", "space_group": "I4/m", "property": "Bader charges", "method": {"name": "r²SCAN, with Bader's analysis of the density", "program": "our DFT code", "known_error": "In our tests on over 100 crystals, our DFT code's and VASP's mean charges of an element differed by 0.01 e in the median, and by about 0.3 e at most, in perchlorates, where our DFT code's match a calculation with all the electrons."}, "notes": ["A Bader charge is not an oxidation state: in a salt it's usually smaller, and in an alloy it also counts how the atoms share the space.", "Our own script averages the atoms' charges, and gives any maximum of the density on a bond between two like atoms of a non-metal or metalloid to those atoms.", "Electrons between the atoms, as in an electride, count as an atom's unless the density has a maximum there.", "The values leave out spin–orbit coupling.", "The remaining notes are on the crystal's structure and ground state.", "Nearly all the compounds of Cm from which the hull is built are copies of like elements' compounds, so a missing competing phase is likelier than usual.", "r²SCAN can choose the wrong magnetic order in a metal."], "values": {"mean_charges_e": {"Y": 1.96, "Cm": 1.74, "N": -1.79}, "mean_basin_volumes_Å3": {"Y": 13.3, "Cm": 17.6, "N": 14.7}}, "structure": {"cell": {"a": 7.92, "c": 5.008}, "sites": [["Y", "2a", 0, 0, 0], ["Cm", "8h", 0.2009, 0.3995, 0], ["N", "2b", 0, 0, 0.5], ["N", "8h", 0.099, 0.7045, 0]], "relaxed_in": "r²SCAN", "starting_structure": "a guess, made by putting other elements into another crystal's structure, with its cell estimated from like compounds, by learned potentials and a fit to DFT's volumes"}, "ground_state": {"method": "r²SCAN", "program": "our DFT code", "energy_above_hull_meV_per_atom": 8, "magnetic_order": "ferromagnetic"}, "run_times": {"this_property": ["Our DFT code, r²SCAN single point with Bader charges (10 atoms, 768 k-points, spin-polarised): 48 s on 16 vCPUs (Intel Xeon)."]}}